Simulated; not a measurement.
{"material": "P4₁2₁2 SiO₂(101) on R-3 ZnSnF₆(01-12)", "family": "junctions of semiconductors and insulators", "design": {"substrate": "ZnSnF6", "film": "SiO2 P4_12_12", "fit": 1}, "method": "One abrupt interface between two stoichiometric slabs in vacuum, at 0 K, with the film strained to the substrate. Indices are on the axes of each space group's standard setting. Each crystal was relaxed beforehand in r²SCAN+rVV10 in VASP. The learned potential PET-MAD ranked its faces and endings, and with D3 chose the arrangement, and but for magnetic metals and some other magnets set the film's thinning and inner displacements and each slab's far face, which DFT holds as they are. r²SCAN+rVV10 in our DFT code (PAW, 480 eV, dipole correction) relaxed up to 6 Å on each side of the interface, and the same atoms of each slab alone, for up to three pairs of endings. The values are those of the pair with the highest work of separation less the cost of its two cuts, which is the potential's less what the bare slabs gain in DFT. That pair's bare film is then compared, by its shape, with a table, made once beforehand, of the substrates that this library's calculations relaxed for the same cut of its face. Here the most like of them lies clearly above the lowest in a cell that tiles this one, of those with no more paired anions. So the film is also started from that lowest slab, strained to fit, and relaxed and run in the same way as the search's. It ends 0.50 J/m² lower, so the work of separation, the film's bare levels and the dipole are that film's. The field that carries the film's band edges to the interface in the joined cell is still fitted with the search's own film. Band edges are those of the unstrained bulk crystals in HSE06, plus any spin–orbit shift, lined up by the atoms' potentials in each slab's middle, and followed to the interface along any field there. The spin–orbit shifts of ZnSnF₆ are from r²SCAN in VASP.", "check_against_measurements": {"summary": "The valence offsets were compared with published measurements on 103 pairs, whatever face was measured, and the conduction offsets on 40, many of them derived from measured gaps. They were 0.91 and 0.93 eV off (root mean square). Half of the valence offsets were within 0.38 eV, but 19 missed by over 1 eV, and the worst by 3.9 eV. Sorted afterwards, those with a face that is said to be made neutral by a partly filled plane, or with a warning of a field, did no better than predicting no change, and those with a gap of over 6 eV were about 1.2 eV off. The work and the dipole are unchecked. About a fifth of the library was added after this comparison: most of its magnets, ordered alloys and semimetals, every crystal of over 24 atoms, and those with Pr, Nd or a noble gas.", "properties": {"valence offset": {"bar": "missed, with a mean error in a change of 0.92 eV, against a bar of 0.35 and 1.76 for predicting no change", "least_change_taken_as_resolved": "0.95 eV"}, "conduction offset": {"bar": "missed, with a mean error in a change of 0.70 eV, against a bar of 0.35 and 1.42 for predicting no change", "least_change_taken_as_resolved": "0.95 eV"}}}, "known_limit": "Our DFT code often warns that a k-mesh, which is shifted off Γ, lacks the crystal's symmetry. For 107 bulk crystals with that warning, the HSE06 gaps were within 0.1 eV of VASP's. Its effect on the slabs is untested.", "warnings": ["Nothing tests how far the two crystals would react in time, or whether this interface could be grown. Other faces, endings or oxygen contents can give very different values."], "caution": "Some of these results are doubtful; see the notes after them.", "substrate": {"formula": "ZnSnF6", "space_group": "R-3", "lattice_lengths_A": [5.0, 5.0, 13.991], "face": "(01-12)", "cells_in_the_ending": 1, "outer_planes_before_relaxing": "F, F₂ at 1.3 Å, ZnSn at 1.8 Å, F₂ at 2.4 Å (the cut goes through a plane of F₂, and leaves it partly filled, with F)", "on_the_relaxed_bare_face": "each element's outermost atom lies at a depth of 0.0 Å for F, 1.7 Å for Sn and 2.0 Å for Zn", "hse06_gap_eV": 6.33, "r2scan_rvv10_gap_without_spin_orbit_coupling_eV": 4.55, "spin_orbit_coupling_included": true, "bare_ionisation_energy_eV": 11.96, "bare_electron_affinity_eV": 5.64}, "film": {"formula": "SiO2", "space_group": "P4_12_12", "lattice_lengths_A": [4.954, 4.954, 6.855], "face": "(101)", "cells_in_the_ending": 1, "outer_planes_before_relaxing": "O, SiO at 1.5 Å, SiO₂ at 2.0 Å, SiO₂ at 2.5 Å", "on_the_relaxed_bare_face": "each element's outermost atom lies at a depth of 0.0 Å for O and 0.7 Å for Si", "note": "The lattice lengths are the unstrained crystal's, and the bare levels the strained film's.", "hse06_gap_eV": 7.56, "r2scan_rvv10_gap_without_spin_orbit_coupling_eV": 6.27, "spin_orbit_coupling_included": false, "bare_ionisation_energy_eV": 8.84, "bare_electron_affinity_eV": 1.28}, "fit": "2 cells of SiO₂(101) on 3 of ZnSnF₆(01-12), with [010] along [2-1-10], in 82.3 Å² and 240 atoms; the film is strained by +0.9% and −2.7% in the plane and −0.9% along its normal", "values": {"valence_offset_eV": 1.66, "conduction_offset_eV": 2.89, "work_of_separation_J_per_m2": 1.51, "shortest_distance_across_A": 1.58, "interface_dipole_eV": -1.46, "alignment": "staggered (type II), with the lower conduction edge in ZnSnF₆ and the higher valence edge in SiO₂"}, "standard_errors": {"valence_offset_eV": 0.06, "conduction_offset_eV": 0.06, "interface_dipole_eV": 0.06}, "definitions": {"valence_offset_eV": "The film's valence edge less the substrate's.", "conduction_offset_eV": "The film's conduction edge less the substrate's.", "work_of_separation_J_per_m2": "The energy to part the interface into two relaxed slabs, with the film still strained.", "shortest_distance_across_A": "The shortest distance between an atom of the substrate and one of the film.", "interface_dipole_eV": "How far joining raises the film's levels against the substrate's, from where a common vacuum level puts them.", "standard_errors": "Rough allowances for tied endings, a field in a slab, charge in r²SCAN's bands or a semimetal's gap on the k-mesh. They aren't statistical, and leave out the method's own error."}, "search": ["the learned potential PET-MAD, with D3's dispersion, relaxed 32 placings, and has a work of separation of 1.96 J/m² for this one, against its own bare slabs", "ZnSnF₆ ends, before relaxing and in one cell of its face, in F, F₂ at 1.3 Å, ZnSn at 1.8 Å, F₂ at 2.4 Å (the cut goes through a plane of F₂, and leaves it partly filled, with F)", "SiO₂ ends, before relaxing and in one cell of its face, in O, SiO at 1.5 Å, SiO₂ at 2.0 Å, SiO₂ at 2.5 Å", "SiO₂ is chiral, and the search may have laid it in either hand"], "other_endings": [], "bonding": "shortest distance across 1.58 Å (Si–F, the film's atom first); contacts within 1.17 times their covalent radii and 0.7 Å of both atoms' shortest: Si–F 2.4 per nm² at 1.58–1.64 Å, O–Zn 1.2 per nm² at 1.86 Å, O–Sn 1.2 per nm² at 1.96 Å", "structure": {"cell_A": [[5.0, 0.0, 0.0], [0.0, 16.454, 0.0], [0.0, 0.0, 51.84]], "symbols": "F F F Zn Sn F F F F F F Zn Sn F F F F F F Zn Sn F F F F F F Zn Sn F F F F F F Zn Sn F F F F F F Zn Sn F F F F F F Zn Sn F F F F F F Zn Sn F F F F F F Zn Sn F F F F F F Zn Sn F F F F F F Zn Sn F F F F F F Zn Sn F F F F F F Zn Sn F F F F F F Zn Sn F F F F F F Zn Sn F F F O Si O O Si O O Si O O Si O O Si O O Si O O Si O O Si O O Si O O Si O O Si O O Si O O Si O O Si O O Si O O Si O O Si O O Si O O Si O O Si O O Si O O Si O O Si O O Si O O Si O O Si O O Si O O Si O O Si O O Si O O Si O O Si O O Si O O Si O O Si O O Si O O Si O O Si O O Si O O Si O", "substrate_atoms": 120, "positions_from_the_learned_potential_A": [[3.21, 4.76, 6.68], [1.49, 2.9, 7.93], [0.85, 0.16, 7.99], [0.01, 1.8, 8.62], [2.48, 4.57, 8.42], [4.04, 3.46, 9.0], [3.37, 0.79, 9.02], [1.83, 4.37, 10.29], [0.79, 1.62, 10.44], [4.13, 5.19, 11.67], [3.41, 2.42, 11.68], [2.5, 4.13, 12.23], [5.0, 1.39, 12.23], [1.61, 0.37, 12.77], [0.87, 3.08, 12.77], [4.26, 1.16, 14.05], [3.24, 3.89, 14.09], [1.63, 1.98, 15.36], [0.89, 4.69, 15.37], [5.0, 0.93, 15.91], [2.5, 3.67, 15.91], [4.11, 2.65, 16.45], [3.37, 5.36, 16.46], [1.76, 3.44, 17.73], [0.74, 0.69, 17.77], [4.13, 4.26, 19.04], [3.39, 1.48, 19.05], [2.5, 3.2, 19.6], [5.0, 0.47, 19.57], [1.63, 4.93, 20.11], [0.88, 2.13, 20.16], [4.19, 0.22, 21.35], [3.26, 2.88, 21.44], [1.72, 0.98, 22.9], [0.98, 3.72, 22.66], [4.98, 0.06, 23.15], [2.59, 2.76, 23.31], [4.27, 1.74, 23.75], [3.44, 4.5, 23.67], [2.1, 2.63, 25.14], [3.21, 10.24, 6.68], [1.49, 8.38, 7.93], [0.85, 5.64, 7.99], [0.01, 7.29, 8.62], [2.48, 10.06, 8.42], [4.04, 8.94, 9.0], [3.37, 6.27, 9.02], [1.83, 9.86, 10.29], [0.79, 7.1, 10.44], [4.13, 10.68, 11.67], [3.41, 7.91, 11.68], [2.5, 9.62, 12.23], [5.0, 6.87, 12.23], [1.61, 5.86, 12.77], [0.87, 8.57, 12.77], [4.26, 6.65, 14.05], [3.24, 9.38, 14.09], [1.63, 7.46, 15.36], [0.89, 10.17, 15.37], [5.0, 6.41, 15.91], [2.5, 9.15, 15.91], [4.11, 8.14, 16.45], [3.37, 10.85, 16.46], [1.76, 8.93, 17.73], [0.74, 6.17, 17.77], [4.13, 9.74, 19.04], [3.39, 6.97, 19.05], [2.5, 8.68, 19.56], [0.01, 5.94, 19.59], [1.58, 10.4, 20.16], [0.87, 7.66, 20.11], [4.38, 5.76, 21.45], [3.18, 8.69, 21.49], [1.61, 6.77, 22.62], [0.97, 9.35, 23.5], [0.17, 5.42, 23.36], [2.6, 8.27, 23.32], [4.16, 7.25, 23.74], [3.46, 9.96, 23.95], [2.76, 8.22, 25.62], [3.21, 15.73, 6.68], [1.49, 13.87, 7.93], [0.85, 11.13, 7.99], [0.01, 12.77, 8.62], [2.48, 15.54, 8.42], [4.04, 14.43, 9.0], [3.37, 11.76, 9.02], [1.83, 15.34, 10.29], [0.79, 12.59, 10.44], [4.13, 16.16, 11.67], [3.41, 13.39, 11.68], [2.5, 15.1, 12.23], [5.0, 12.36, 12.23], [1.61, 11.34, 12.77], [0.87, 14.05, 12.77], [4.26, 12.13, 14.05], [3.24, 14.86, 14.09], [1.63, 12.95, 15.36], [0.89, 15.66, 15.37], [5.0, 11.9, 15.91], [2.5, 14.64, 15.91], [4.11, 13.62, 16.45], [3.37, 16.33, 16.46], [1.76, 14.41, 17.73], [0.74, 11.66, 17.77], [4.13, 15.23, 19.04], [3.39, 12.45, 19.05], [2.51, 14.18, 19.62], [5.0, 11.43, 19.57], [1.6, 15.89, 20.12], [0.86, 13.11, 20.15], [4.26, 11.2, 21.41], [3.12, 13.79, 21.56], [1.49, 12.02, 22.9], [0.89, 14.87, 22.58], [4.86, 11.1, 23.27], [2.34, 13.79, 23.4], [3.83, 12.62, 24.03], [3.53, 15.31, 23.77], [3.09, 0.23, 25.73], [3.44, 1.95, 45.16], [3.69, 2.92, 44.0], [3.36, 4.57, 44.12], [0.26, 3.02, 43.47], [0.53, 15.68, 43.14], [4.03, 15.28, 43.3], [1.57, 14.53, 43.32], [3.09, 13.93, 43.07], [2.78, 2.54, 42.63], [0.97, 0.61, 42.62], [1.23, 2.27, 42.47], [3.24, 5.3, 41.52], [0.77, 2.61, 40.96], [3.43, 14.06, 39.99], [3.08, 15.64, 40.05], [4.97, 13.88, 39.54], [0.37, 2.09, 39.5], [3.83, 1.62, 39.43], [1.33, 0.87, 39.07], [2.87, 0.4, 38.99], [2.47, 5.06, 38.96], [0.58, 3.3, 38.47], [0.93, 4.87, 38.51], [3.23, 16.32, 37.51], [0.73, 5.44, 37.01], [3.43, 0.44, 36.01], [3.08, 2.01, 36.04], [4.97, 0.24, 35.56], [0.37, 4.91, 35.52], [3.83, 4.44, 35.45], [1.33, 3.69, 35.09], [2.87, 3.22, 35.01], [2.47, 16.11, 34.98], [0.58, 14.35, 34.49], [0.93, 15.92, 34.53], [3.23, 2.69, 33.53], [0.73, 0.03, 33.03], [3.43, 3.26, 32.03], [3.08, 4.83, 32.06], [4.97, 3.07, 31.58], [0.37, 15.96, 31.54], [3.83, 15.49, 31.47], [1.33, 14.74, 31.1], [2.87, 14.27, 31.03], [2.47, 2.48, 31.0], [0.59, 0.72, 30.51], [0.93, 2.3, 30.54], [3.37, 13.74, 29.59], [0.68, 2.9, 29.07], [3.39, 14.24, 28.04], [2.87, 15.76, 28.07], [4.85, 14.13, 27.34], [0.18, 2.35, 27.63], [3.67, 1.79, 27.74], [1.14, 1.1, 27.22], [2.68, 0.66, 27.19], [2.28, 5.13, 27.21], [0.2, 3.58, 26.61], [0.82, 5.08, 26.49], [1.24, 13.86, 25.03], [3.44, 10.18, 45.16], [3.69, 11.14, 44.0], [3.36, 12.8, 44.12], [0.26, 11.25, 43.47], [0.53, 7.46, 43.14], [4.03, 7.05, 43.3], [1.57, 6.3, 43.32], [3.09, 5.7, 43.07], [2.78, 10.77, 42.63], [0.97, 8.84, 42.62], [1.23, 10.5, 42.47], [3.24, 13.53, 41.52], [0.77, 10.83, 40.96], [3.43, 5.84, 39.99], [3.08, 7.42, 40.05], [4.97, 5.65, 39.54], [0.37, 10.31, 39.5], [3.83, 9.85, 39.43], [1.33, 9.09, 39.07], [2.87, 8.63, 38.99], [2.47, 13.29, 38.96], [0.58, 11.53, 38.47], [0.93, 13.1, 38.51], [3.23, 8.1, 37.51], [0.73, 13.67, 37.01], [3.43, 8.66, 36.01], [3.08, 10.23, 36.04], [4.97, 8.47, 35.56], [0.37, 13.13, 35.52], [3.83, 12.67, 35.45], [1.33, 11.91, 35.09], [2.87, 11.45, 35.01], [2.47, 7.89, 34.98], [0.58, 6.12, 34.49], [0.93, 7.69, 34.53], [3.23, 10.92, 33.53], [0.73, 8.26, 33.03], [3.43, 11.49, 32.03], [3.08, 13.06, 32.06], [4.97, 11.29, 31.58], [0.37, 7.73, 31.54], [3.83, 7.26, 31.47], [1.33, 6.51, 31.1], [2.87, 6.04, 31.03], [2.47, 10.71, 31.0], [0.59, 8.95, 30.51], [0.92, 10.52, 30.52], [3.29, 5.5, 29.58], [0.58, 11.07, 29.03], [3.33, 5.99, 28.04], [2.89, 7.58, 28.1], [4.82, 5.99, 27.45], [0.19, 10.55, 27.53], [3.66, 10.02, 27.39], [1.12, 9.3, 27.17], [2.64, 8.8, 27.14], [2.36, 13.26, 27.29], [0.41, 11.73, 26.45], [0.95, 13.28, 26.5], [0.94, 5.66, 25.04]], "relaxed_positions_A": [[3.21, 4.76, 6.68], [1.49, 2.9, 7.93], [0.85, 0.16, 7.99], [0.01, 1.8, 8.62], [2.48, 4.57, 8.42], [4.04, 3.46, 9.0], [3.37, 0.79, 9.02], [1.83, 4.37, 10.29], [0.79, 1.62, 10.44], [4.13, 5.19, 11.67], [3.41, 2.42, 11.68], [2.5, 4.13, 12.23], [5.0, 1.39, 12.23], [1.61, 0.37, 12.77], [0.87, 3.08, 12.77], [4.26, 1.16, 14.05], [3.24, 3.89, 14.09], [1.63, 1.98, 15.36], [0.89, 4.69, 15.37], [5.0, 0.93, 15.91], [2.5, 3.67, 15.91], [4.11, 2.65, 16.45], [3.37, 5.36, 16.46], [1.76, 3.44, 17.73], [0.74, 0.69, 17.77], [4.13, 4.26, 19.04], [3.39, 1.48, 19.05], [2.5, 3.2, 19.61], [5.0, 0.47, 19.57], [1.64, 4.94, 20.1], [0.88, 2.13, 20.15], [4.19, 0.21, 21.34], [3.25, 2.87, 21.43], [1.72, 0.99, 22.89], [0.98, 3.72, 22.65], [4.98, 0.05, 23.14], [2.59, 2.76, 23.3], [4.27, 1.74, 23.73], [3.44, 4.5, 23.65], [2.1, 2.64, 25.13], [3.21, 10.24, 6.68], [1.49, 8.38, 7.93], [0.85, 5.64, 7.99], [0.01, 7.29, 8.62], [2.48, 10.06, 8.42], [4.04, 8.94, 9.0], [3.37, 6.27, 9.02], [1.83, 9.86, 10.29], [0.79, 7.1, 10.44], [4.13, 10.68, 11.67], [3.41, 7.91, 11.68], [2.5, 9.62, 12.23], [5.0, 6.87, 12.23], [1.61, 5.86, 12.77], [0.87, 8.57, 12.77], [4.26, 6.65, 14.05], [3.24, 9.38, 14.09], [1.63, 7.46, 15.36], [0.89, 10.17, 15.37], [5.0, 6.41, 15.91], [2.5, 9.15, 15.91], [4.11, 8.14, 16.45], [3.37, 10.85, 16.46], [1.76, 8.93, 17.73], [0.74, 6.17, 17.77], [4.13, 9.74, 19.04], [3.39, 6.97, 19.05], [2.5, 8.68, 19.58], [0.01, 5.94, 19.59], [1.58, 10.41, 20.15], [0.86, 7.66, 20.09], [4.37, 5.75, 21.44], [3.16, 8.7, 21.51], [1.62, 6.77, 22.62], [0.96, 9.36, 23.51], [0.17, 5.42, 23.37], [2.59, 8.27, 23.34], [4.17, 7.26, 23.71], [3.45, 9.97, 23.94], [2.77, 8.21, 25.61], [3.21, 15.73, 6.68], [1.49, 13.87, 7.93], [0.85, 11.13, 7.99], [0.01, 12.77, 8.62], [2.48, 15.54, 8.42], [4.04, 14.43, 9.0], [3.37, 11.76, 9.02], [1.83, 15.34, 10.29], [0.79, 12.59, 10.44], [4.13, 16.16, 11.67], [3.41, 13.39, 11.68], [2.5, 15.1, 12.23], [5.0, 12.36, 12.23], [1.61, 11.34, 12.77], [0.87, 14.05, 12.77], [4.26, 12.13, 14.05], [3.24, 14.86, 14.09], [1.63, 12.95, 15.36], [0.89, 15.66, 15.37], [5.0, 11.9, 15.91], [2.5, 14.64, 15.91], [4.11, 13.62, 16.45], [3.37, 16.33, 16.46], [1.76, 14.41, 17.73], [0.74, 11.66, 17.77], [4.13, 15.23, 19.04], [3.39, 12.45, 19.05], [2.51, 14.18, 19.64], [4.99, 11.43, 19.57], [1.6, 15.9, 20.11], [0.86, 13.11, 20.14], [4.27, 11.19, 21.41], [3.11, 13.79, 21.56], [1.5, 12.03, 22.88], [0.91, 14.87, 22.57], [4.87, 11.1, 23.28], [2.33, 13.78, 23.41], [3.84, 12.62, 24.02], [3.53, 15.3, 23.76], [3.09, 0.24, 25.72], [3.44, 1.94, 45.15], [3.69, 2.91, 43.99], [3.36, 4.57, 44.11], [0.26, 3.02, 43.46], [0.53, 15.68, 43.13], [4.03, 15.28, 43.29], [1.57, 14.52, 43.31], [3.09, 13.92, 43.06], [2.78, 2.54, 42.62], [0.97, 0.61, 42.6], [1.23, 2.26, 42.45], [3.24, 5.3, 41.5], [0.77, 2.6, 40.95], [3.43, 14.06, 39.98], [3.09, 15.64, 40.04], [4.97, 13.87, 39.53], [0.37, 2.08, 39.49], [3.83, 1.62, 39.42], [1.33, 0.86, 39.05], [2.87, 0.4, 38.98], [2.47, 5.06, 38.95], [0.58, 3.3, 38.46], [0.94, 4.87, 38.49], [3.23, 16.32, 37.5], [0.73, 5.43, 37.0], [3.44, 0.43, 36.0], [3.08, 2.0, 36.03], [4.97, 0.24, 35.55], [0.37, 4.9, 35.51], [3.83, 4.44, 35.44], [1.33, 3.68, 35.07], [2.87, 3.22, 35.0], [2.47, 16.11, 34.97], [0.58, 14.35, 34.48], [0.94, 15.92, 34.51], [3.23, 2.69, 33.51], [0.73, 0.03, 33.02], [3.44, 3.25, 32.02], [3.08, 4.82, 32.05], [4.97, 3.06, 31.57], [0.37, 15.95, 31.53], [3.83, 15.49, 31.46], [1.33, 14.73, 31.09], [2.87, 14.27, 31.02], [2.47, 2.48, 30.98], [0.59, 0.71, 30.5], [0.93, 2.29, 30.53], [3.37, 13.73, 29.57], [0.69, 2.9, 29.06], [3.39, 14.24, 28.04], [2.86, 15.76, 28.06], [4.84, 14.13, 27.33], [0.19, 2.35, 27.62], [3.67, 1.79, 27.74], [1.14, 1.1, 27.21], [2.68, 0.66, 27.19], [2.3, 5.12, 27.2], [0.2, 3.58, 26.6], [0.82, 5.08, 26.49], [1.22, 13.87, 25.02], [3.44, 10.17, 45.15], [3.69, 11.14, 43.99], [3.36, 12.79, 44.11], [0.26, 11.24, 43.46], [0.53, 7.45, 43.13], [4.03, 7.05, 43.29], [1.57, 6.3, 43.31], [3.09, 5.7, 43.06], [2.78, 10.76, 42.62], [0.97, 8.83, 42.6], [1.23, 10.49, 42.45], [3.24, 13.52, 41.5], [0.77, 10.83, 40.95], [3.43, 5.83, 39.98], [3.09, 7.41, 40.04], [4.97, 5.64, 39.53], [0.37, 10.31, 39.49], [3.83, 9.84, 39.42], [1.33, 9.09, 39.05], [2.87, 8.62, 38.98], [2.47, 13.29, 38.95], [0.58, 11.52, 38.46], [0.94, 13.09, 38.49], [3.23, 8.09, 37.5], [0.73, 13.66, 37.0], [3.44, 8.66, 36.0], [3.08, 10.23, 36.03], [4.97, 8.47, 35.55], [0.37, 13.13, 35.51], [3.83, 12.66, 35.44], [1.33, 11.91, 35.07], [2.87, 11.45, 35.0], [2.47, 7.88, 34.97], [0.58, 6.12, 34.48], [0.94, 7.69, 34.51], [3.23, 10.91, 33.51], [0.73, 8.26, 33.02], [3.44, 11.48, 32.02], [3.08, 13.05, 32.05], [4.97, 11.29, 31.57], [0.37, 7.73, 31.53], [3.83, 7.26, 31.46], [1.33, 6.51, 31.09], [2.87, 6.04, 31.02], [2.47, 10.7, 30.98], [0.59, 8.94, 30.49], [0.92, 10.51, 30.52], [3.29, 5.49, 29.57], [0.59, 11.06, 29.01], [3.34, 5.99, 28.04], [2.88, 7.57, 28.09], [4.83, 5.99, 27.45], [0.19, 10.55, 27.53], [3.67, 10.01, 27.38], [1.13, 9.3, 27.14], [2.64, 8.8, 27.13], [2.36, 13.26, 27.27], [0.41, 11.73, 26.44], [0.95, 13.28, 26.49], [0.94, 5.67, 25.04]], "largest_force_eV_per_A": 0.079}, "notes_on_the_results": {"warnings": ["ZnSnF₆'s bare levels, and so the dipole, are those of its partly filled plane, and may be far from a real surface's. So may the line-up, where the crystals hardly bond.", "The slab of SiO₂ carries a field, by which its levels are put 0.38 eV higher at the interface than in its middle. The values are less sure for that.", "Alone, the slab of SiO₂ has states deep in its gap, as a face that isn't fully reconstructed does. Its bare levels, the dipole and the work may therefore be far from a real surface's, and so may the line-up where the crystals hardly bond.", "The joined cell has rearranged, moving an atom of F in ZnSnF₆ by 3.5 Å, and another search could end elsewhere.", "The crystals have begun to react or mix, and the values include that. These atoms have lost at least half of their shortest bonds to their own crystal, and are bonded to the other: 1 F of ZnSnF₆ (from Sn to Si).", "Alone, the slab of SiO₂ has rearranged, moving an atom of O by 2.7 Å. Its bare levels are that slab's, and the work is measured against it.", "The joined cell is the search's own, and wasn't started again from the lower bare film, so it may not be the lowest. A lower one would have a higher work, and could have another line-up and dipole.", "The comparison with measurements had each search's own bare slabs and joined cell, so it doesn't test a work that is found this way."]}, "run_times": ["structure search with the learned potential PET-MAD and D3 (240 atoms): 887 s on 16 vCPUs (AMD EPYC).", "r²SCAN+rVV10 potentials and edges of a bulk crystal in our DFT code, 2 runs (8 to 12 atoms): 4 s each on 16 vCPUs (AMD EPYC).", "HSE06 band edges of a bulk crystal in our DFT code, 2 runs (8 to 12 atoms): 8 to 13 s each on 16 vCPUs (AMD EPYC).", "r²SCAN+rVV10 relaxation of a slab in our DFT code, 3 runs (120 to 240 atoms): 120 to 723 s each on 16 vCPUs (AMD EPYC, Intel Xeon).", "r²SCAN+rVV10 single point of a slab in our DFT code, 3 runs (120 to 240 atoms): 68 to 174 s each on 16 vCPUs (AMD EPYC, Intel Xeon).", "r²SCAN+rVV10 relaxation of the film that starts from the table's slab in our DFT code (120 atoms): 478 s on 16 vCPUs (Intel Xeon).", "r²SCAN+rVV10 single point of the film that starts from the table's slab in our DFT code (120 atoms): 125 s on 16 vCPUs (Intel Xeon).", "HSE06 band edges of ZnSnF₆, at listed points and over the zone, in our DFT code (8 atoms): 13 s on 16 vCPUs (AMD EPYC).", "HSE06 band edges of SiO₂, at listed points and over the zone, in our DFT code (12 atoms): 13 s on 16 vCPUs (AMD EPYC)."]}